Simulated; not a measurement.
{"formula": "Fr2NaPbF6", "space_group": "Fm-3m", "property": "effective masses", "method": {"name": "r²SCAN without spin–orbit coupling or phonons, as the bare bands' conductivity masses, averaged over each edge's carriers at 300 K", "program": "The DFT code and BoltzTraP2 26.3.1"}, "notes": ["The distance to the next band is the least at one k-point, among the states within 0.1 eV of the edge.", "The masses are averaged over magnetic domains.", "The moments are held in their order, which a real crystal may have lost at 300 K. Another order, even of nearly the same energy, can halve or double a heavy mass.", "The remaining notes are on the crystal's structure and ground state.", "Nearly all the compounds of Fr from which the hull is built are copies of like elements' compounds, so a missing competing phase is likelier than usual.", "r²SCAN can choose the wrong magnetic order, or give one to a crystal that really has none."], "caution": "Some of these results are doubtful; see the notes after them.", "structure": {"cell": {"a": 9.213}, "sites": [["Fr", "8c", 0.25, 0.25, 0.25], ["Na", "4a", 0, 0, 0], ["Pb", "4b", 0.5, 0.5, 0.5], ["F", "24e", 0.2551, 0, 0]], "relaxed_in": "r²SCAN", "starting_structure": "a guess, made by putting other elements into another crystal's structure, with its cell estimated from like compounds, by learned potentials and a fit to DFT's volumes"}, "values": {"electron_mass_mₑ": 3.1, "electron_density_of_states_mass_mₑ": 2.4, "effective_density_of_conduction_states_at_300_K_per_cm3": 9.3e+19, "distance_to_the_next_conduction_band_of_its_spin_eV": "over 5", "hole_mass_mₑ": 6.6, "hole_density_of_states_mass_mₑ": 6.3, "effective_density_of_valence_states_at_300_K_per_cm3": 4e+20, "distance_to_the_next_valence_band_of_its_spin_eV": 2.64}, "ground_state": {"method": "r²SCAN", "program": "dft", "energy_above_hull_meV_per_atom": 27, "magnetic_order": "antiferromagnetic"}, "notes_on_the_results": {"notes": ["Electrons: 3.10 mₑ in all directions. Their density-of-states mass, with all bands and valleys, is 2.39 mₑ. At the edge's own wavevector, the next band of its spin lies 5.05 eV higher. Among the states within 0.1 eV of the edge, that vertical distance is no smaller.", "The gap of these bands, 0.38 eV, is well under HSE06's, 1.26, so their edges may be other states than the real ones, or have other shapes.", "The magnetic cell is twice as large as the crystal's primitive cell. That folds the bands, so the next band can be the same one, brought from another wavevector.", "The remaining notes are on the crystal's structure and ground state.", "In r²SCAN, a gap as narrow as this crystal's is often half the real one, or less.", "By the formula's charges, its Pb has a partly filled s shell, so in the real crystal those ions may split into two valences, and have no moments. In our tests the lowest forms of BaBiO₃, SrBiO₃ and BiO₂ had two Bi sites and no moments."], "on_the_method": {"known_error": "We have no test on magnets or on bands as narrow as its electrons' and holes', whose masses depend strongly on the functional, and whose real carriers often hop as small polarons."}}, "run_times": {"this_property": ["r²SCAN single point with band energies, 4 runs (20 atoms, 256 k-points, spin-polarised): from 44 s (bands at 24 k-points) to 1.9 min (bands at 320 k-points) on 16 vCPUs, summing to 5.0 min.", "BoltzTraP2, band interpolation and Boltzmann transport (20 atoms, 4 bands, 123 irreducible k-points): 4 s on 4 vCPUs (Intel Xeon).", "Together these used 80 vCPU-minutes."]}}